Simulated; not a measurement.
{"property": "segregation of a dopant, solute or vacancy to a planar fault", "host": "TiSi2", "host_structure": "C54", "fault": "stacking fault on (0 0 1), with a shift of 1/4[1 1 0]", "guest": "Ta on a site of Ti", "series": ["Guests on sites of Ti at the stacking fault on (0 0 1), with a shift of 1/4[1 1 0] in C54 TiSi2"], "definition": "A segregation energy is that of the cell with the guest at a site, less that with it at the reference, 11.8 Å from the fault's middle. A negative one means that the fault binds the guest.", "method": "r²SCAN, with plane waves and PAW, in a fixed periodic cell of 108 sites, in which the faults lie 26 Å apart and the guest 8.2 Å from its images. The learned potential PET-MAD, which knows no charge, relaxed 15 starts, with the guest or its neighbours pushed off each site. r²SCAN relaxed every atom, from each ideal site, keeping each start's symmetry. The plane waves faded out smoothly about a cutoff of 360 eV, with Gaussian smearing of 0.2 eV, and energies are taken to zero width. It was relaxed on 3×3×1 k-points, and its energy is on 9×9×2. The DFT code's search for lower electronic states ran on each final structure, on the coarser mesh, and included magnetic ones. PBEsol and RPBE repeated the main sites as single points on r²SCAN's structures, at 330 and 330 eV. The structures were scaled by 0.996 for PBEsol and 1.011 for RPBE, which brings the pure host to that functional's own volume. There is no spin–orbit coupling, and no vibration or temperature. Neighbours are listed out to 3.07 Å, or to 1.22 times the nearest one's distance if that is more.", "known_errors": "These segregation energies haven't been checked against measurements. Wider or longer cells, or denser k-meshes, moved the energies of ten substitutional solutes in nonmagnetic elemental metals by 0.005 eV (5%) on average, and at most by 0.02. Larger cells weren't tried in compounds. A search with three times the starts and no symmetry changed one of 13 cases drawn at random, none of them an interstitial, by over 0.01 eV. That was Ni in TiN, by 0.06, which can leave its site in several directions. A metal's expansion is an estimate, corrected by the finer mesh's stress and a guessed stiffness, and can differ by 0.05 Å from its relaxed structure's.", "segregation_energy_on_the_site_nearest_the_fault's_middle_eV": {"r2SCAN": -0.057, "PBEsol": -0.054, "RPBE": -0.052}, "agreement": "The methods agree on the sign. They span 0.005, or 9% of their mean size.", "sites": [{"height_ang": 1.09, "segregation_energy_eV": {"r2SCAN": -0.057, "PBEsol": -0.054, "RPBE": -0.052}, "r2SCAN": {"without_the_guest": {"neighbours_ang": "2 Si at 2.551, 2 Si at 2.574, 2 Si at 2.710, 2 Si at 2.740, 2 Si at 2.804", "bader_charge_e": 1.25}, "neighbours_ang": "2 Si at 2.585, 2 Si at 2.606, 2 Si at 2.729, 2 Si at 2.753, 1 Si at 2.802, 1 Si at 2.807", "move_off_the_site_ang": 0.01, "bader_charge_e": 0.88, "segregation_on_the_coarser_mesh_eV": -0.066}}, {"height_ang": 3.2, "segregation_energy_eV": {"r2SCAN": -0.05, "PBEsol": -0.047, "RPBE": -0.046}, "r2SCAN": {"without_the_guest": {"neighbours_ang": "2 Si at 2.562, 2 Si at 2.569, 2 Si at 2.720, 2 Si at 2.759, 2 Si at 2.775", "bader_charge_e": 1.25}, "neighbours_ang": "2 Si at 2.593, 2 Si at 2.602, 2 Si at 2.739, 2 Si at 2.770, 2 Si at 2.779", "move_off_the_site_ang": 0.01, "bader_charge_e": 0.88, "segregation_on_the_coarser_mesh_eV": -0.063}}, {"height_ang": 5.37, "segregation_energy_eV": {"r2SCAN": -0.01}, "r2SCAN": {"without_the_guest": {"neighbours_ang": "2 Si at 2.537, 2 Si at 2.558, 2 Si at 2.727, 2 Si at 2.740, 2 Si at 2.786", "bader_charge_e": 1.25}, "neighbours_ang": "2 Si at 2.572, 2 Si at 2.592, 2 Si at 2.744, 2 Si at 2.753, 2 Si at 2.790", "move_off_the_site_ang": 0.01, "bader_charge_e": 0.87, "segregation_on_the_coarser_mesh_eV": -0.015}}, {"height_ang": 9.62, "segregation_energy_eV": {"r2SCAN": 0.005}, "r2SCAN": {"without_the_guest": {"neighbours_ang": "4 Si at 2.545, 4 Si at 2.739, 2 Si at 2.775", "bader_charge_e": 1.25}, "neighbours_ang": "4 Si at 2.580, 4 Si at 2.755, 2 Si at 2.781", "move_off_the_site_ang": 0.0, "bader_charge_e": 0.88, "segregation_on_the_coarser_mesh_eV": 0.003}}, {"height_ang": 11.75, "role": "the reference", "stands_at_eV": 0.0, "r2SCAN": {"without_the_guest": {"neighbours_ang": "4 Si at 2.546, 4 Si at 2.738, 2 Si at 2.777", "bader_charge_e": 1.25}, "neighbours_ang": "4 Si at 2.581, 4 Si at 2.754, 2 Si at 2.782", "move_off_the_site_ang": 0.0, "bader_charge_e": 0.88}}], "relaxation_volume_at_the_reference_from_the_cell's_pressure_r2SCAN_ang3": 1.0, "clean_fault_r2SCAN": {"energy_mJ_per_m2": 186, "expansion_along_the_normal_ang": 0.08, "volume_for_each_site_ang3": 14.01}, "perfect_crystal_r2SCAN": {"space_group": "Fddd (70)", "unstrained_cell_to_which_the_indices_refer": {"a_ang": 8.228, "b_ang": 4.778, "c_ang": 8.523, "alpha": 90.0, "beta": 90.0, "gamma": 90.0}, "bulk_modulus_at_fixed_shape_and_sites_GPa": 151}, "structures_r2SCAN": {"about": "The atoms are those nearest the guest, in Å from it, with z along the fault's normal.", "cell_ang": [[7.115, 4.132, 0.0], [-7.157, 4.132, 0.0], [-1.179, -2.066, 25.653]], "at_a_height_of_1.09_ang": ["Ta 0.000 0.000 0.000", "Si 1.263 -0.699 2.143", "Si -1.263 0.699 2.144", "Si -1.173 -0.773 -2.194", "Si 1.181 0.759 -2.196", "Si -2.379 1.335 -0.027", "Si 2.378 -1.341 -0.029", "Si 2.409 1.330 -0.027", "Si -2.409 -1.335 -0.029", "Si -0.036 2.801 -0.026", "Si 0.036 -2.806 -0.023", "Ti 1.176 2.061 2.110", "Ti -1.180 -2.066 2.110", "Ti -1.196 2.056 -2.200", "Ti 1.204 -2.075 -2.200", "Si 3.531 0.688 2.129", "Si -3.531 -0.688 2.128", "Si 1.199 3.388 -2.182", "Si 1.171 -3.443 2.130", "Si -3.592 0.725 -2.182", "Si 3.600 -0.738 -2.179", "Si -1.144 -0.679 4.267", "Si 1.148 0.676 4.268", "Si 0.026 1.365 -4.334", "Si -0.018 -1.385 -4.333", "Ti 3.577 -2.068 2.117"], "at_the_reference": ["Ta 0.000 0.000 0.000", "Si -1.253 0.679 -2.151", "Si -0.035 -1.425 2.152", "Si 1.257 -0.673 -2.151", "Si 0.038 1.424 2.152", "Si -2.367 1.406 0.005", "Si 2.370 -1.402 0.004", "Si 0.048 -2.753 0.002", "Si -0.045 2.756 0.001", "Si -2.405 -1.395 0.003", "Si 2.408 1.398 0.003", "Ti -1.174 -2.059 -2.124", "Ti -2.374 0.001 2.133", "Ti 1.182 2.069 -2.125", "Ti 2.379 0.002 2.133", "Si -3.540 -0.670 -2.137", "Si -2.337 -2.743 2.139", "Si 3.544 0.677 -2.137", "Si 2.420 -2.744 2.136", "Si -1.184 3.462 -2.135", "Si -1.156 -0.678 -4.263", "Si 1.160 0.688 -4.263", "Si 1.166 0.669 4.271", "Si -1.165 -0.672 4.270", "Ti -3.575 2.071 -2.130", "Ti 0.024 -4.131 2.138"]}, "run_times": ["r²SCAN relaxation of the perfect crystal, in the DFT code (6 atoms): 77 s on 8 vCPUs (AMD EPYC).", "a search of a boundary's structures on the learned potential PET-MAD (36 atoms): 45 s on 16 vCPUs (AMD EPYC).", "r²SCAN relaxation of a fault, with single points of it and of the perfect crystal, in the DFT code (36 atoms): 435 s on 16 vCPUs (AMD EPYC).", "a search of a guest's sites and forms on the learned potential PET-MAD (108 atoms): 31 s on 16 vCPUs (AMD EPYC).", "r²SCAN runs of the wide cell without a guest, in the DFT code, 2 runs (108 atoms): 273 to 339 s each on 16 vCPUs (AMD EPYC, Intel Xeon).", "r²SCAN relaxation and single point of a guest at one site, in the DFT code, 5 runs (108 atoms): 446 to 2,268 s each on 16 vCPUs (AMD EPYC, Intel Xeon).", "PBEsol search for the perfect crystal's volume, in the DFT code (6 atoms): 32 s on 8 vCPUs (AMD EPYC).", "PBEsol single points on r²SCAN's structures, in the DFT code, 3 runs (108 atoms): 490 to 732 s each on 16 vCPUs (Intel Xeon).", "RPBE search for the perfect crystal's volume, in the DFT code (6 atoms): 28 s on 8 vCPUs (AMD EPYC).", "RPBE single points on r²SCAN's structures, in the DFT code, 3 runs (108 atoms): 513 to 741 s each on 16 vCPUs (Intel Xeon)."]}